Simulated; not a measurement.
{"reaction": "Rh(CH2CHCH2)(CO)2 + SiH2Cl2 → RhCl(CO)2 + SiH2ClCH2CHCH2", "what": "Exchange of ligands in the gas: CH2CHCH2 on Rh changes places with Cl on the Si of SiH2Cl2.", "abbreviations": {"CH2CHCH2": "allyl"}, "about": "One reaction of two uncharged molecules in the gas. The first is a precursor for atomic layer or chemical vapour deposition, a fragment of one or the product of its earlier exchanges, and the other a co-reactant, etchant, by-product or radical that it may meet. Such reactions run where doses overlap, and are only analogues of those on a surface. The reaction was listed by rule, so the same pair may react faster in another way, and its molecules may never have been made. Each is taken as a monomer, though some, such as BH3 and many of Al's, dimerise. Formulas show which atoms are joined, and no multiple bonds.", "method": {"program": "PySCF 2.15.1, in Gaussian basis sets with density fitting. Elements beyond Kr have scalar-relativistic core potentials, and lighter ones no relativity.", "search": "The learned potential OrbMol-v2 searched each molecule's shapes, conformers and spins. It sought the path from random guesses with the bonds half made, and by drawing the free molecules together, and followed each saddle down on both sides. Isomers of one complex are taken to interconvert freely.", "structures": "The lowest few forms of each molecule and the lowest path's saddles were relaxed in ωB97X-D3(BJ), in def2-TZVP with def2-SVP on C and H. So were that path's intermediates, and the reactants' complex and the deepest one where the potential binds them by over 34 kJ/mol, in one whole spin. That functional also gave the harmonic vibrations (by finite differences), the dipoles, the Mayer bond orders and the Hirshfeld charges, whose free atoms are spherical, spin-restricted Hartree–Fock ones.", "energies": "Single points on those structures in def2-TZVPD, with no counterpoise correction. ωB97M-V is the main method, and each molecule has the spin that is lowest in it. Open shells are unrestricted, and so is a singlet saddle, pair's complex or molecule with a partly filled d shell, where ωB97X-D3(BJ) finds that lower. Those states were tested for stability only in that functional, from which the others start. The d⁰ molecules of Cr, Ru and Os were tested too, unless a doubt says otherwise, but are taken as open shells only where all four functionals prefer that by 8 kJ/mol or more, since exact exchange favours it. Other singlet molecules are restricted and untested. r²SCAN has no exact exchange, and usually puts barriers too low. Spin–orbit coupling is left out, but for the levels of free O, OH and halogen atoms, which are from separate first-order PBE0 runs in our DFT code.", "CCSD(T)": "On restricted Hartree–Fock orbitals with a frozen core, in def2-TZVPP, plus MP2's change on going to def2-QZVPP. It isn't extrapolated to a complete basis. Transition metals' outer s and p shells, and the d shells of Ga to Br and In to I, are correlated in these valence bases with no counterpoise correction, which overbinds their saddles and complexes (by up to 26 kJ/mol, or 39%, in a few tests in MP2).", "thermal_terms": "Ideal gases at 1 bar, of rigid rotors with unscaled harmonic vibrations, each in one conformer. The entropy of modes under about 100 cm⁻¹ is damped by Grimme's formula. All the methods share these terms.", "rates": "Transition-state theory from the free reactants over each saddle, with Eckart's tunnelling. That is in series with their meeting, as hard spheres 5 Å across, and with the products' parting, by detailed balance with such a meeting (or for a single product, with its falling apart at kT/h). They're forward rates, in the limit of high pressure, with any complex in a steady state. An error of 10 kJ/mol changes one eightfold at 300 °C. The shared entropies' error can be tenfold too, and isn't in the spread."}, "known_errors": ["Against measurements on small molecules, ωB97M-V missed three of our five marks. Its reaction enthalpies are off by 7 kJ/mol on average (8%) in 27 cases with no transition metal, which passed, and by 20 (24%) in 14 with one, which missed. Its 16 rates of abstraction are off threefold on average, which passed. Its 12 other rates are off twentyfold, and their changes between like cases by 106%, which missed. The worst are its only two of transition metals: Ti(NMe2)4 with NH3 is ten million times too slow, for no known reason, and Fe(CO)4 with H2, which changes spin, 20,000 times too fast. Its 20 activation energies are off by 7 kJ/mol (42%), which missed. In that order CCSD(T), which lacks that Ti case, is off by 6%, 16%, elevenfold, eightfold and 21%. Four more cases have no calculated rate. Nearly all the rates are of silanes and germanes, and none is of Mo, W, Ru, Rh or Ir, nor of an exchange between centres, a silylation, an addition to an oxo or a transfer of O.", "In 47 random cases with a rate, most of them small, a separate search from other random starts gave one over ten times higher in 1 (2%), by 300,000 times, and over ten times lower in 2.", "DFT refines only the potential's lowest saddle for a stage, unless that fails. "], "molecules": {"Rh(CH2CHCH2)(CO)2": {"spin": "singlet", "reacting_bonds": ["Rh–C 2.17 Å, order 0.55; summed over that group's 3 donor atoms, 1.51"], "charges_e": ["Rh +0.16"], "dipole_D": 2.03, "symmetry_number": 1}, "SiH2Cl2": {"spin": "singlet", "reacting_bonds": ["Si–Cl 2.04 Å, order 1.18"], "charges_e": ["Si +0.35"], "dipole_D": 1.23, "symmetry_number": 2}, "RhCl(CO)2": {"spin": "singlet", "reacting_bonds": ["Rh–Cl 2.24 Å, order 0.84"], "charges_e": ["Rh +0.27"], "dipole_D": 3.4, "symmetry_number": 1}, "SiH2ClCH2CHCH2": {"spin": "singlet", "reacting_bonds": ["Si–C 1.87 Å, order 1.05"], "charges_e": ["Si +0.34"], "dipole_D": 1.69, "symmetry_number": 1}}, "reaction_enthalpy_at_298_K_kJ_mol": {"ωB97M-V": 114.1, "PW6B95-D3(BJ)": 115.1, "PBE0-D3(BJ)": 112.7, "r²SCAN-D4": 117.3, "CCSD(T)": 123.1, "range": "10.4 kJ/mol, 9% of their mean size", "signs": "agree"}, "of_which_zero_point_kJ_mol": -1.8, "reaction_entropy_at_298_K_J_mol_K": 33.0, "ωB97M-V_reaction_free_energy_at_1_bar_kJ_mol": {"100 °C": 102.1, "200 °C": 99.4, "300 °C": 96.8, "400 °C": 94.3}, "paths": [{"whole_spin": "singlet", "tries": 128, "path": "The lowest found. A lower one may exist.", "stages": [{"saddle_between": "the reactants' complex and an intermediate that of the reacting bonds has only the old Rh–C and the new Rh–Cl, by descents on the potential, whose saddle is like this one", "imaginary_mode_cm-1": "106i", "enthalpy_over_the_free_reactants_at_298_K_kJ_mol": {"ωB97M-V": 80.0, "PW6B95-D3(BJ)": 82.9, "PBE0-D3(BJ)": 81.3, "r²SCAN-D4": 81.7, "range": "2.9 kJ/mol, 4% of their mean size", "signs": "agree"}, "of_which_zero_point_kJ_mol": 3.1, "entropy_at_298_K_J_mol_K": -182.4, "parting": ["Rh–C 2.12 Å, order 0.50; summed over that group's 3 donor atoms, 1.96", "Si–Cl 2.18 Å, order 0.83"], "forming": ["Rh–Cl 2.45 Å, order 0.47", "Si–C 3.39 Å, order 0.00"], "other_bonds_between_the_two": ["Rh–Si 2.60 Å, order 0.41"], "charge_on_the_first_reactants_atoms_e": 0.2, "structure_Å": "Rh 0.00 0.00 0.00; C 1.70 0.26 1.27; H 2.13 1.24 1.05; H 1.58 0.04 2.33; C 1.92 -0.83 0.37; H 1.95 -1.86 0.73; C 1.85 -0.51 -1.01; H 1.81 -1.32 -1.74; H 2.31 0.42 -1.37; C -0.11 1.84 -0.91; O -0.13 2.86 -1.40; C -1.26 0.23 1.43; O -1.95 0.38 2.33; Cl -2.10 -3.98 0.10; Si -0.61 -2.52 0.17; H 0.55 -3.12 -0.51; H -0.47 -2.49 1.64; Cl -1.51 -1.31 -1.41"}, {"saddle_between": "an intermediate that of the reacting bonds has only the old Rh–C and the new Rh–Cl and the products' complex, by descents in DFT", "imaginary_mode_cm-1": "170i", "enthalpy_over_the_free_reactants_at_298_K_kJ_mol": {"ωB97M-V": 92.4, "PW6B95-D3(BJ)": 90.7, "PBE0-D3(BJ)": 87.1, "r²SCAN-D4": 85.3, "range": "7.1 kJ/mol, 8% of their mean size", "signs": "agree"}, "of_which_zero_point_kJ_mol": 5.4, "entropy_at_298_K_J_mol_K": -186.2, "parting": ["Rh–C 2.32 Å, order 0.31; summed over that group's 3 donor atoms, 0.87", "Si–Cl 3.48 Å, order 0.00"], "forming": ["Rh–Cl 2.34 Å, order 0.85", "Si–C 2.06 Å, order 0.75"], "other_bonds_between_the_two": ["Rh–Si 2.53 Å, order 0.46"], "charge_on_the_first_reactants_atoms_e": 0.37, "structure_Å": "Rh 0.00 0.00 0.00; C 1.48 -1.34 1.31; H 2.39 -0.74 1.42; H 1.44 -2.14 2.06; C 1.31 -1.92 -0.05; H 0.70 -2.83 -0.11; C 1.79 -1.39 -1.21; H 1.58 -1.89 -2.16; H 2.47 -0.54 -1.21; C -1.08 1.49 -0.31; O -1.72 2.41 -0.48; C -1.47 -1.17 -0.16; O -2.36 -1.86 -0.26; Cl 1.69 1.60 0.14; Si 0.10 -0.38 2.50; H 1.09 -0.30 3.60; H -0.88 -1.47 2.77; Cl -0.98 1.37 2.88"}], "lowest_complexes_found": [{"what": "the products' complex", "enthalpy_over_the_free_reactants_at_298_K_kJ_mol": {"ωB97M-V": -7.9, "PW6B95-D3(BJ)": -3.1, "PBE0-D3(BJ)": -5.9, "r²SCAN-D4": -2.3, "range": "5.6 kJ/mol, of values near zero", "signs": "agree"}, "entropy_at_298_K_J_mol_K": -168.2, "parting": ["Rh–C 2.27 Å, order 0.42; summed over that group's 3 donor atoms, 0.85", "Si–Cl 3.87 Å, order 0.00"], "forming": ["Rh–Cl 2.33 Å, order 0.75", "Si–C 1.88 Å, order 1.04"], "charge_on_the_first_reactants_atoms_e": 0.29}, {"what": "an intermediate that of the reacting bonds has only the old Rh–C and the new Rh–Cl", "enthalpy_over_the_free_reactants_at_298_K_kJ_mol": {"ωB97M-V": 18.6, "PW6B95-D3(BJ)": 24.8, "PBE0-D3(BJ)": 19.8, "r²SCAN-D4": 15.2, "range": "9.6 kJ/mol, 49% of their mean size", "signs": "agree"}, "entropy_at_298_K_J_mol_K": -174.1, "parting": ["Rh–C 2.11 Å, order 0.72; summed over that group's 3 donor atoms, 1.51", "Si–Cl 2.74 Å, order 0.18"], "forming": ["Rh–Cl 2.38 Å, order 0.80", "Si–C 3.15 Å, order 0.08"], "other_bonds_between_the_two": ["Rh–Si 2.33 Å, order 0.80"], "charge_on_the_first_reactants_atoms_e": 0.4}]}], "rates": {"°C": [100, 200, 300, 400], "log10_rate_constant_cm3_per_molecule_and_s": {"ωB97M-V": [-29.1, -26.2, -24.4, -23.0], "PW6B95-D3(BJ)": [-28.9, -26.1, -24.2, -22.9], "PBE0-D3(BJ)": [-28.4, -25.7, -23.9, -22.7], "r²SCAN-D4": [-28.2, -25.6, -23.8, -22.6], "range": [0.9, 0.6, 0.6, 0.4]}, "ωB97M-V_log10_chance_per_collision": [-19.6, -16.7, -14.9, -13.6], "ωB97M-V_limited_at_300_°C_by": "a saddle", "ωB97M-V_tunnelling_factor_at_the_highest_saddle": [1.0, 1.0, 1.0, 1.0]}, "run_times": ["search over shapes, conformers and spins, with the learned potential OrbMol-v2, 4 runs (5 to 13 atoms): 13 to 55 s each on 4 vCPUs (AMD EPYC, Intel Xeon).", "ωB97X-D3(BJ) relaxations and vibrations, and single points in four functionals, in PySCF, 2 runs (12 to 13 atoms): 238 to 844 s each on 8 vCPUs (Intel Xeon).", "ωB97X-D3(BJ) relaxations and vibrations, and single points in four functionals, in PySCF (5 atoms): 66 s on 4 vCPUs (AMD EPYC).", "ωB97X-D3(BJ) relaxations and vibrations, and single points in four functionals, in PySCF (6 atoms): 1,873 s on 16 vCPUs (AMD EPYC).", "search for a reaction's path, with the learned potential OrbMol-v2, 2 runs (18 atoms): 531 to 705 s each on 16 vCPUs (AMD EPYC).", "ωB97X-D3(BJ) saddle search and vibrations, and single points in four functionals, in PySCF, 2 runs (18 atoms): 1,714 to 3,224 s each on 16 vCPUs (AMD EPYC).", "ωB97X-D3(BJ) relaxation of a complex, its vibrations, and single points in four functionals, in PySCF, 2 runs (18 atoms): 1,453 to 1,552 s each on 16 vCPUs (AMD EPYC).", "CCSD(T) in a triple-zeta basis, and MP2 in that and a quadruple-zeta one, in PySCF (13 atoms): 2,794 s on 16 vCPUs (AMD EPYC).", "CCSD(T) in a triple-zeta basis, and MP2 in that and a quadruple-zeta one, in PySCF (5 atoms): 63 s on 4 vCPUs (AMD EPYC).", "CCSD(T) in a triple-zeta basis, and MP2 in that and a quadruple-zeta one, in PySCF, 2 runs (6 to 12 atoms): 453 to 564 s each on 8 vCPUs (AMD EPYC)."]}